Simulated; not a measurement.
{"formula": "Sc3C2F", "space_group": "Immm", "property": "orbital make-up of the electronic states", "method": {"name": "r²SCAN, with Löwdin's projections of the states", "program": "our DFT code", "known_error": "In our tests on 61 crystals, our DFT code and VASP agreed within 0.05 eV on a centre and 1 point on a share nine times in ten, but another choice of orbitals often changes a share by 10 to 60% of itself, and typically moves a centre by 0.1 eV, or by 0.3 for an early metal's d and 0.7 for a metal's p."}, "notes": ["Our DFT code projects the states on free atoms' orbitals, made orthogonal by Löwdin's method, and our own script averages over energy, so counts and shares are approximate.", "A shell's centre is the mean energy of the middle 80% of its filled states, over all its element's atoms, and its marks are the means around their 10% and 90% points. Its count includes its share of the bonds, so a formally empty shell has one too.", "What a shell has below the lowest energy that is counted, as in the 2s bands of N, O and F, is left out, so its count can be short.", "Energies are from the Fermi level, and states are counted down to −12 eV. A shell may have gaps between its marks, so its centre is a mean and needn't be a level. Weight in a distant band can pull a mark far out, and the centre too.", "Densities of states are of both spins, and are converged to about 5%, except beside narrow peaks and in dips. Those at the Fermi level are averaged over about 0.1 eV, so beside a steep edge they take in its tail.", "The rest of the states lies in shells that aren't named, such as most elements' outer s, or in no orbital, as between the atoms. Most metals' empty p shells aren't projected on, so their neighbours' counts and shares take in part of that weight.", "The d shell of Sc is wide enough to take in part of the neighbours' states, so its weight in the filled states and at the Fermi level can be too high."], "caution": "The crystal's structure or ground state is in some doubt; see the notes after the results.", "structure": {"cell": {"a": 3.314, "b": 4.624, "c": 10.038}, "sites": [["Sc", "2a", 0, 0, 0], ["Sc", "4i", 0, 0, 0.3138], ["C", "4j", 0.5, 0, 0.1621], ["F", "2d", 0.5, 0, 0.5]], "relaxed_in": "r²SCAN", "starting_structure": "a guess, made by putting other elements into another crystal's structure, and relaxing or resizing it with learned potentials"}, "values": {"filled_shells": {"Sc 3d": {"electrons_per_atom": 1.7, "centre_eV": -2.6, "lower_mark_eV": -8.9, "upper_mark_eV": -0.9}, "C 2p": {"electrons_per_atom": 3.5, "centre_eV": -1.77, "lower_mark_eV": -3.0, "upper_mark_eV": -0.8}, "F 2p": {"electrons_per_atom": 5.6, "centre_eV": -8.24, "lower_mark_eV": -8.6, "upper_mark_eV": -8.0}}, "states_at_the_fermi_level_per_eV_per_atom": 0.024, "mean_states_per_eV_per_atom_in_ranges_from_the_fermi_level": {"−1.5 to 0 eV": 0.57, "−0.3 to 0 eV": 0.053, "0 to 0.3 eV": 0.035, "0 to 1.5 eV": 0.15}, "shares_at_the_fermi_level_percent": {"Sc 3d": 64, "C 2p": 33, "F 2p": 1, "the rest": 2}, "states_at_the_fermi_level_per_eV_per_atom_of_its_element": {"Sc 3d": 0.03, "C 2p": 0.024, "F 2p": 0.001}}, "ground_state": {"method": "r²SCAN", "program": "our DFT code", "energy_above_hull_meV_per_atom": 0, "magnetic_order": "none"}, "notes_on_the_results": {"notes": ["Within 1.5 eV of the Fermi level the density of states, per eV and atom and averaged over about 0.1 eV, is highest (1.37) at the lower end of that range. Within 1.5 eV of the Fermi level it is lowest (0.021) at +0.05 eV.", "The remaining notes are on the crystal's structure and ground state.", "The ground state's bands, in r²SCAN, touch or overlap only slightly, and that functional can close a real gap."]}, "run_times": {"this_property": ["Our DFT code, r²SCAN single point with density of states (6 atoms, 11×11×11 k-mesh, 21×21×21 k-mesh for the density of states): 16 s on 16 vCPUs (AMD EPYC)."]}}